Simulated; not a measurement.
{"material": "P6₃/mmc Ru(10-10) on P4mm PbTiO₃(100)", "family": "metals on semiconductors and insulators", "design": {"substrate": "PbTiO3", "film": "Ru", "fit": 1}, "method": "One abrupt interface between two stoichiometric slabs in vacuum, at 0 K, with the film strained to the substrate. Indices are on the axes of each space group's standard setting. Each crystal was relaxed beforehand in r²SCAN+rVV10 in VASP. The learned potential PET-MAD ranked its faces and endings, and with D3 chose the arrangement, and but for magnetic metals and some other magnets set the film's thinning and inner displacements and each slab's far face, which DFT holds as they are. r²SCAN+rVV10 in our DFT code (PAW, 480 eV, dipole correction) relaxed up to 6 Å on each side of the interface, and the same atoms of each slab alone, for up to three pairs of endings. The values are those of the pair with the highest work of separation less the cost of its two cuts, which is the potential's less what the bare slabs gain in DFT. Band edges are those of the unstrained bulk crystals in HSE06, plus any spin–orbit shift from r²SCAN in VASP, lined up by the atoms' potentials in each slab's middle, and followed to the interface along any field there.", "check_against_measurements": {"summary": "The barriers were compared with published measurements on 249 pairs, whatever face was measured and with a pair's two barriers related by its measured gap, and were 0.45 eV off for electrons and 0.53 for holes (root mean square), with the largest misses on wide gaps. Their differences between two substrates under one metal beat predicting none, though for electrons only narrowly without the gaps of over 5 eV, but those between two metals on one substrate didn't: they were 0.44 eV off against 0.38, though 70% of those measured at 0.2 eV or more had the right sign. The works were compared with those of 62 pairs, mostly from liquid drops on ceramics or glass and then raised by 28% (the median by which the solid metals' calculated surface energies exceed their liquids' measured surface tensions), and were 0.76 J/m² too high on average, most of all on nitrides, SiC and diamond, and their differences were worse than predicting none (1.04 against 0.54 J/m²). The dipole is unchecked. Where two metals' barriers were calculated to differ by 0.65 eV or more, the measured difference was typically a third of that, so a ranking of metals is the calculation's, and may not hold in real contacts. The 25 electron barriers that were calculated at 0.6 eV or less, with 1.5 eV or more for holes, were 0.5 eV too low on average. About a fifth of the library was added after this comparison: most of its magnets, ordered alloys and semimetals, every crystal of over 24 atoms, and those with Pr, Nd or a noble gas. Eleven electron barriers with those metals, seven of them Cr's, were then 0.77 eV off, or 0.43 without Cr on BN, which was 2.2 eV too low. Three more were stopped unfinished.", "properties": {"electron barrier": {"bar": "missed, with an error in a change of substrate of 0.63 eV, against a bar of 0.40 and 1.31 for predicting no change", "least_change_taken_as_resolved": "0.65 eV"}, "hole barrier": {"bar": "missed, with an error in a change of substrate of 0.80 eV, against a bar of 0.40 and 1.71 for predicting no change", "least_change_taken_as_resolved": "0.8 eV"}}, "failed": {"a barrier's change between two metals on one substrate": "an error of 0.44 eV, against a bar of 0.40 and 0.38 for predicting no change", "work of separation": "an error in a change of 1.04 J/m², against a bar of 0.45 and 0.54 for predicting no change"}}, "known_limit": "Against measurements of liquid metals on crystals with a gap, this method's works of separation did worse than predicting no change. They are those of ideal, clean faces, and can be many times the measured ones, above all on diamond, SiC and nitrides.", "warnings": ["Nothing tests how far the two crystals would react in time, or whether this interface could be grown. Other faces, endings or oxygen contents can give very different values."], "substrate": {"formula": "PbTiO3", "space_group": "P4mm", "lattice_lengths_A": [3.895, 3.895, 4.133], "face": "(100)", "cells_in_the_ending": 1, "outer_planes_before_relaxing": "TiO₂, PbO at 1.9 Å", "on_the_relaxed_bare_face": "each element's outermost atom lies at a depth of 0.0 Å for O, 0.2 Å for Ti and 1.8 Å for Pb", "hse06_gap_eV": 2.86, "r2scan_rvv10_gap_without_spin_orbit_coupling_eV": 2.0, "spin_orbit_coupling_included": true, "bare_ionisation_energy_eV": 6.12, "bare_electron_affinity_eV": 3.27}, "film": {"formula": "Ru", "space_group": "P6_3/mmc", "lattice_lengths_A": [2.699, 2.699, 4.267], "face": "(10-10)", "cells_in_the_ending": 1, "outer_planes_before_relaxing": "Ru, Ru at 0.8 Å, Ru at 2.3 Å", "note": "The lattice lengths are the unstrained crystal's, and the bare levels the strained film's.", "bare_work_function_eV": 4.87}, "fit": "3 cells of Ru(10-10) on 2 of PbTiO₃(100), with [0001] along [001], in 32.2 Å² and 80 atoms; the film is strained by −3.1% and −3.8% in the plane and +2.3% along its normal", "values": {"electron_barrier_eV": 0.87, "hole_barrier_eV": 1.99, "work_of_separation_J_per_m2": 2.07, "shortest_distance_across_A": 2.09, "interface_dipole_eV": 0.74}, "standard_errors": {}, "definitions": {"electron_barrier_eV": "The substrate's conduction edge less the Fermi level.", "hole_barrier_eV": "The Fermi level less the substrate's valence edge.", "work_of_separation_J_per_m2": "The energy to part the interface into two relaxed slabs, with the film still strained.", "shortest_distance_across_A": "The shortest distance between an atom of the substrate and one of the film.", "interface_dipole_eV": "How far joining raises the film's levels against the substrate's, from where a common vacuum level puts them."}, "search": ["the learned potential PET-MAD, with D3's dispersion, relaxed 32 placings of 2 pairs of endings, and has a work of separation of 2.09 J/m² for this one", "PbTiO₃ ends, before relaxing and in one cell of its face, in TiO₂, PbO at 1.9 Å", "Ru ends, before relaxing and in one cell of its face, in Ru, Ru at 0.8 Å, Ru at 2.3 Å"], "other_endings": ["in the same DFT with PbTiO₃ ending in PbO, TiO₂ at 1.9 Å, which ranks 0.35 J/m² behind: electron barrier 1.15 eV, hole barrier 1.71 eV, dipole +1.45 eV and work of separation 1.72 J/m², with a bare ionisation energy of 5.13 eV for PbTiO₃ and Ru–O nearest across (its joined cell's furthest atom, of Pb, moved 0.22 Å)"], "bonding": "shortest distance across 2.09 Å (Ru–O, the film's atom first); contacts within 1.17 times their covalent radii and 0.7 Å of both atoms' shortest: Ru–O 9.3 per nm² at 2.09–2.15 Å, Ru–Ti 18.6 per nm² at 2.71–3.40 Å", "structure": {"cell_A": [[0.0, 4.133, 0.0], [-7.791, 0.0, 0.0], [0.0, 0.0, 43.2]], "symbols": "Pb O Ti O O Pb O Ti O O Pb O Ti O O Pb O Ti O O Pb O Ti O O Pb O Ti O O Pb O Ti O O Pb O Ti O O Pb O Ti O O Pb O Ti O O Ru Ru Ru Ru Ru Ru Ru Ru Ru Ru Ru Ru Ru Ru Ru Ru Ru Ru Ru Ru Ru Ru Ru Ru Ru Ru Ru Ru Ru Ru", "substrate_atoms": 50, "positions_from_the_learned_potential_A": [[-3.89, 3.96, 6.8], [-1.95, 2.58, 6.79], [-1.94, 2.21, 8.64], [-1.95, 0.44, 8.65], [-3.9, 2.58, 8.67], [-3.89, 4.12, 10.67], [-1.95, 2.56, 10.64], [-1.95, 2.23, 12.58], [-1.95, 0.44, 12.58], [-3.9, 2.54, 12.58], [-3.9, 0.02, 14.52], [-1.95, 2.54, 14.52], [-1.95, 2.23, 16.47], [-1.95, 0.44, 16.47], [-3.9, 2.54, 16.47], [-3.9, 0.02, 18.42], [-1.95, 2.54, 18.42], [-1.94, 2.23, 20.36], [-1.94, 0.45, 20.36], [-3.89, 2.53, 20.41], [-3.89, 0.11, 22.31], [-1.8, 2.52, 22.31], [-2.02, 2.28, 24.24], [-2.11, 0.41, 24.2], [-3.89, 2.45, 23.92], [-7.78, 3.96, 6.8], [-5.85, 2.58, 6.79], [-5.84, 2.21, 8.64], [-5.85, 0.44, 8.65], [-0.0, 2.58, 8.67], [-7.78, 4.12, 10.67], [-5.85, 2.56, 10.64], [-5.84, 2.23, 12.58], [-5.84, 0.44, 12.58], [0.0, 2.54, 12.58], [0.0, 0.02, 14.52], [-5.84, 2.54, 14.52], [-5.84, 2.23, 16.47], [-5.84, 0.44, 16.47], [0.0, 2.54, 16.47], [0.0, 0.02, 18.42], [-5.84, 2.54, 18.42], [-5.85, 2.23, 20.36], [-5.85, 0.45, 20.36], [-7.79, 2.57, 20.31], [-7.78, 0.01, 22.3], [-5.99, 2.52, 22.31], [-5.76, 2.28, 24.23], [-5.68, 0.41, 24.2], [-7.79, 2.78, 24.41], [-1.29, 2.0, 36.41], [-7.78, 4.07, 35.65], [-7.78, 2.0, 34.11], [-6.49, 4.07, 33.3], [-1.29, 2.01, 31.73], [-7.79, 4.07, 30.92], [-7.79, 2.0, 29.38], [-6.49, 4.07, 28.52], [-1.29, 1.98, 27.04], [-7.78, 4.0, 26.17], [-3.89, 2.0, 36.41], [-2.59, 4.07, 35.65], [-2.59, 2.0, 34.11], [-1.29, 4.07, 33.3], [-3.89, 2.01, 31.73], [-2.59, 4.07, 30.92], [-2.6, 2.01, 29.34], [-1.29, 4.07, 28.52], [-3.89, 2.05, 27.0], [-2.57, 4.09, 26.19], [-6.48, 2.0, 36.41], [-5.18, 4.07, 35.65], [-5.19, 2.0, 34.11], [-3.89, 4.07, 33.3], [-6.49, 2.01, 31.73], [-5.19, 4.07, 30.92], [-5.19, 2.01, 29.34], [-3.89, 4.09, 28.52], [-6.49, 1.98, 27.04], [-5.2, 4.09, 26.19]], "relaxed_positions_A": [[-3.89, 3.96, 6.8], [-1.95, 2.58, 6.79], [-1.94, 2.21, 8.64], [-1.95, 0.44, 8.65], [-3.9, 2.58, 8.67], [-3.89, 4.12, 10.67], [-1.95, 2.56, 10.64], [-1.95, 2.23, 12.58], [-1.95, 0.44, 12.58], [-3.9, 2.54, 12.58], [-3.9, 0.02, 14.52], [-1.95, 2.54, 14.52], [-1.95, 2.23, 16.47], [-1.95, 0.44, 16.47], [-3.9, 2.54, 16.47], [-3.9, 0.02, 18.42], [-1.95, 2.54, 18.42], [-1.94, 2.23, 20.37], [-1.95, 0.45, 20.37], [-3.9, 2.55, 20.4], [-3.89, 0.06, 22.31], [-1.87, 2.54, 22.31], [-1.99, 2.29, 24.26], [-2.01, 0.43, 24.26], [-3.9, 2.51, 24.13], [-7.78, 3.96, 6.8], [-5.85, 2.58, 6.79], [-5.84, 2.21, 8.64], [-5.85, 0.44, 8.65], [-0.0, 2.58, 8.67], [-7.78, 4.12, 10.67], [-5.85, 2.56, 10.64], [-5.84, 2.23, 12.58], [-5.84, 0.44, 12.58], [0.0, 2.54, 12.58], [0.0, 0.02, 14.52], [-5.84, 2.54, 14.52], [-5.84, 2.23, 16.47], [-5.84, 0.44, 16.47], [0.0, 2.54, 16.47], [0.0, 0.02, 18.42], [-5.84, 2.54, 18.42], [-5.85, 2.23, 20.37], [-5.84, 0.45, 20.37], [-7.79, 2.56, 20.33], [-7.79, 0.01, 22.29], [-5.92, 2.54, 22.31], [-5.8, 2.29, 24.26], [-5.78, 0.43, 24.26], [-7.79, 2.71, 24.36], [-1.29, 1.98, 36.49], [-7.78, 4.05, 35.73], [-7.78, 1.98, 34.19], [-6.48, 4.05, 33.38], [-1.29, 1.99, 31.81], [-7.78, 4.05, 30.96], [-7.78, 1.97, 29.42], [-6.48, 4.05, 28.55], [-1.28, 1.96, 27.09], [-7.78, 3.95, 26.12], [-3.89, 1.98, 36.49], [-2.59, 4.05, 35.73], [-2.59, 1.98, 34.19], [-1.29, 4.05, 33.38], [-3.89, 1.99, 31.81], [-2.59, 4.05, 30.96], [-2.59, 1.98, 29.41], [-1.3, 4.05, 28.55], [-3.89, 2.03, 27.06], [-2.58, 4.07, 26.21], [-6.48, 1.98, 36.49], [-5.18, 4.05, 35.73], [-5.19, 1.98, 34.19], [-3.89, 4.05, 33.38], [-6.49, 1.99, 31.81], [-5.19, 4.05, 30.96], [-5.19, 1.98, 29.41], [-3.89, 4.07, 28.57], [-6.5, 1.96, 27.09], [-5.19, 4.07, 26.21]], "largest_force_eV_per_A": 0.022}, "run_times": ["structure search with the learned potential PET-MAD and D3 (80 atoms): 239 s on 16 vCPUs (AMD EPYC).", "r²SCAN+rVV10 potentials and edges of a bulk crystal in our DFT code (5 atoms): 4 s on 16 vCPUs (AMD EPYC).", "HSE06 band edges of a bulk crystal in our DFT code (5 atoms): 10 s on 16 vCPUs (AMD EPYC).", "r²SCAN+rVV10 relaxation of a slab in our DFT code, 5 runs (30 to 80 atoms): 22 to 337 s each on 16 vCPUs (AMD EPYC).", "r²SCAN+rVV10 single point of a slab in our DFT code, 5 runs (30 to 80 atoms): 15 to 126 s each on 16 vCPUs (AMD EPYC)."]}